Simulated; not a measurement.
{"formula": "BaSrTi2O6", "space_group": "Fm-3m", "property": "relaxed structure and ground state", "method": {"name": "LDA", "program": "dft", "in_general": "The crystal is relaxed with density functional theory in a plane-wave PAW code, using LDA, the local density approximation, with spin. DFT starts from a learned potential's guess (PET-MAD or PET-OMat) where that lies near the starting structure, and from the starting structure too where the guess goes far. A few collinear magnetic orders are tried wherever a moment survives, and the relaxation keeps the starting symmetry unless such an order lowers it. All this is at 0 K, for perfectly ordered crystals, without zero-point energy, spin–orbit coupling, a Hubbard U or long-range dispersion forces.", "caveats": ["Its PAW files were made for PBE, and in tests two programs' LDA formation energies typically differed by 0.01 eV per atom, and by 0.02 in oxides.", "The real crystal has Ba and Sr at random. This is an ordered cubic model of it, in which they alternate."]}, "structure": {"cell": {"a": 7.793}, "sites": [["Ba", "4a", 0, 0, 0], ["Sr", "4b", 0.5, 0.5, 0.5], ["Ti", "8c", 0.25, 0.25, 0.25], ["O", "24d", 0, 0.25, 0.25]], "relaxed_in": "LDA", "starting_structure": "a guess, made by putting Sr on some of the Ba sites of a supercell of BaTiO3", "before_relaxation": {"space_group": "Fm-3m", "cell": {"a": 7.899}, "sites": [["Ba", "4a", 0, 0, 0], ["Sr", "4b", 0.5, 0.5, 0.5], ["Ti", "8c", 0.25, 0.25, 0.25], ["O", "24d", 0, 0.25, 0.25]]}}, "values": {"volume_Å3_per_atom": 11.83, "density_g_per_cm3": 5.85, "formation_energy_eV_per_atom": -3.518, "band_gap_eV": 1.83, "least_direct_gap_eV": 1.83, "magnetic_order": "none"}, "notes_on_the_results": {"notes": ["Relaxed BaSrTi₂O₆: space group Fm-3m, 10 atoms in the primitive cell, 11.83 Å³ per atom, 5.85 g/cm³", "Neighbours: Ba has 12 O at 2.76 Å [BaO₁₂ cuboctahedron]. Sr has 12 O at 2.76 Å [SrO₁₂ cuboctahedron]. Ti has 6 O at 1.95 Å [TiO₆ octahedron]. O has 2 Ti at 1.95 Å (180° apart), 2 Ba at 2.76 Å and 2 Sr at 2.76 Å. The shortest Ba–Ti distance is 3.37 Å, Sr–Ti 3.37 Å, Ba–Sr 3.90 Å and Ti–Ti 3.90 Å.", "Formation energy: −3.518 eV per atom, from bcc Ba (space group Im-3m), fcc Sr (space group Fm-3m), ω-Ti (space group P6/mmm; LDA puts this form 24 meV per atom lower than hcp Ti) and O₂ molecules.", "Magnetism: no moments survive from a start with parallel spins.", "Band gap (LDA): 1.83 eV, direct, at Γ."]}, "run_times": {"this_calculation": ["The learned potential PET-MAD, first guess at the structure, which DFT may not use (10 atoms): 14 s on 4 vCPUs (AMD EPYC).", "LDA single point, 2 runs (10 atoms): 5 s (4×4×4 k-mesh, spin-polarised) and 5 s (7×7×7 k-mesh) on 4 vCPUs (Intel Xeon).", "LDA relaxation (10 atoms, 4×4×4 k-mesh, 5 steps): 6 s on 4 vCPUs (Intel Xeon).", "LDA single point with band energies, 2 runs (10 atoms, 4×4×4 k-mesh): 4 s (bands at 2 k-points) and 6 s (bands at 32 k-points) on 4 vCPUs (Intel Xeon).", "Together these used 2.7 vCPU-minutes."]}}